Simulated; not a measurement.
{"material": "amorphous Si₄₁Al₃₃Ta₂₆ oxynitride with 7% N", "family": "silicate, aluminate and oxynitride glasses", "design": {"Al": 33, "Mg": 0, "Sr": 0, "La": 0, "Y": 0, "Sc": 0, "Ta": 26, "Ti": 0, "nitrogen": 7}, "nominal_atomic_percent": {"Si": 14.14, "Al": 11.38, "Ta": 8.97, "O": 60.91, "N": 4.58}, "method": "One small cell of this glass, which a learned potential quenched from the melt. r²SCAN in the DFT code relaxed the atoms without spin, in a cell whose volume the potential had set, and HSE06 was run on the result. A gap lies between a cell's highest filled and lowest empty levels at Γ, so tail and defect states count. The formation energy is from the elements' crystals and O₂ and N₂ molecules, with no correction. The quench is many orders of magnitude faster than any real melt's, and the glass has no hydrogen or pores, so a deposited film may be denser or lighter. This composition may crystallise, unmix or lose nitrogen when it is really melted.", "check_against_measurements": "None of these values has been checked against measurements.", "atoms_in_the_cell": {"Al": 10, "N": 3, "O": 50, "Si": 11, "Ta": 7}, "shows_crystalline_order": false, "formation_energy_ev_per_atom": -2.832, "r2scan_gap_ev": 3.639, "hse06_gap_ev": 4.654, "relaxation": {"converged": true, "steps": 10, "energy_change_ev": -0.287, "largest_force_left_ev_per_angstrom": 0.046}, "structure_from_the_learned_potential": {"cubic_cell_side_angstrom": 10.513, "positions_angstrom": {"Al": [[3.974, 3.813, 1.057], [4.392, 6.927, 1.894], [5.171, 9.911, 2.195], [0.881, 10.381, 1.902], [9.376, 4.825, 10.459], [7.562, 8.215, 1.332], [9.492, 2.058, 0.609], [9.976, 1.96, 8.387], [5.036, 2.41, 2.937], [8.12, 0.619, 2.457]], "N": [[4.525, 2.842, 7.755], [10.445, 9.175, 5.437], [3.343, 8.422, 9.581]], "O": [[1.155, 2.557, 8.032], [0.667, 3.498, 3.697], [4.529, 8.435, 2.69], [6.007, 2.18, 5.845], [4.366, 10.409, 0.765], [2.836, 6.135, 8.713], [9.832, 4.047, 1.543], [7.531, 9.112, 5.293], [5.253, 0.754, 3.392], [1.956, 0.762, 2.933], [0.586, 8.367, 9.333], [0.523, 6.065, 3.29], [6.357, 0.896, 9.615], [2.448, 7.969, 4.828], [5.28, 2.536, 1.141], [1.721, 10.115, 0.441], [6.707, 6.131, 4.52], [8.842, 4.899, 3.788], [0.977, 1.281, 5.357], [6.023, 3.677, 3.545], [6.494, 0.172, 7.129], [2.32, 9.874, 6.525], [6.667, 3.264, 9.498], [4.866, 4.653, 5.641], [0.255, 5.868, 10.172], [7.031, 9.799, 1.965], [8.542, 8.716, 10.449], [2.881, 3.336, 10.318], [9.174, 7.131, 5.058], [8.822, 8.557, 7.535], [6.105, 7.298, 0.876], [7.761, 1.915, 1.176], [9.643, 0.76, 9.794], [9.856, 0.822, 1.925], [8.301, 7.27, 2.604], [4.037, 7.811, 6.998], [4.67, 9.653, 5.288], [7.753, 0.887, 4.114], [0.565, 8.831, 2.664], [9.635, 3.198, 9.756], [3.393, 3.091, 2.636], [3.453, 2.479, 5.228], [4.99, 5.169, 0.588], [10.455, 0.264, 7.578], [8.379, 2.183, 7.576], [3.172, 0.63, 9.113], [5.494, 6.602, 8.935], [4.457, 5.737, 3.172], [2.727, 6.674, 1.167], [7.736, 5.553, 10.319]], "Si": [[6.49, 2.148, 0.13], [3.195, 9.958, 10.286], [8.91, 8.582, 5.906], [4.041, 7.294, 8.533], [6.172, 6.01, 10.325], [10.24, 4.636, 3.02], [0.807, 10.428, 6.223], [4.668, 3.118, 6.098], [5.497, 5.073, 4.176], [3.416, 8.825, 5.894], [8.17, 6.376, 3.924]], "Ta": [[6.344, 0.154, 5.208], [6.566, 1.908, 7.932], [0.699, 7.799, 4.136], [1.997, 2.218, 4.016], [2.879, 2.405, 8.719], [9.613, 9.402, 9.084], [1.799, 6.967, 10.077]]}}, "structure_relaxed_by_dft": {"cubic_cell_side_angstrom": 10.513, "positions_angstrom": {"Al": [[3.97, 3.812, 1.041], [4.373, 6.972, 1.943], [5.179, 9.9, 2.215], [0.883, 10.349, 1.921], [9.402, 4.863, 10.49], [7.556, 8.145, 1.322], [9.405, 1.902, 0.518], [9.985, 1.971, 8.369], [5.039, 2.392, 2.923], [8.086, 0.577, 2.471]], "N": [[4.462, 2.85, 7.734], [10.422, 9.21, 5.418], [3.379, 8.443, 9.576]], "O": [[1.139, 2.59, 8.034], [0.686, 3.504, 3.682], [4.496, 8.463, 2.756], [6.015, 2.186, 5.876], [4.375, 10.413, 0.786], [2.864, 6.148, 8.76], [9.838, 4.257, 1.597], [7.484, 9.071, 5.25], [5.31, 0.746, 3.394], [1.962, 0.789, 2.886], [0.57, 8.408, 9.233], [0.584, 6.072, 3.387], [6.338, 0.884, 9.529], [2.437, 8.055, 4.85], [5.254, 2.49, 1.111], [1.738, 9.969, 0.5], [6.694, 6.118, 4.491], [8.884, 4.883, 3.908], [1.025, 1.283, 5.335], [6.012, 3.666, 3.526], [6.741, 0.218, 7.112], [2.289, 9.884, 6.605], [6.682, 3.243, 9.489], [4.835, 4.643, 5.613], [0.269, 5.926, 10.147], [7.04, 9.73, 1.977], [8.557, 8.654, 10.442], [2.828, 3.379, 10.327], [9.184, 7.152, 5.041], [8.788, 8.51, 7.491], [6.049, 7.273, 0.907], [7.716, 1.833, 1.146], [9.596, 0.706, 9.722], [9.833, 0.766, 1.882], [8.306, 7.194, 2.587], [4.014, 7.78, 6.984], [4.663, 9.749, 5.417], [7.793, 0.865, 4.14], [0.544, 8.807, 2.672], [9.663, 3.177, 9.845], [3.393, 3.094, 2.619], [3.519, 2.412, 5.139], [5.01, 5.103, 0.521], [10.399, 0.278, 7.534], [8.408, 2.326, 7.592], [3.089, 0.675, 9.19], [5.52, 6.619, 8.931], [4.444, 5.729, 3.154], [2.751, 6.692, 1.144], [7.75, 5.593, 10.325]], "Si": [[6.45, 2.104, 0.09], [3.209, 9.954, 10.302], [8.89, 8.59, 5.871], [4.078, 7.313, 8.543], [6.172, 6.003, 10.327], [10.257, 4.689, 3.079], [0.799, 10.449, 6.226], [4.644, 3.11, 6.084], [5.486, 5.061, 4.154], [3.409, 8.877, 5.955], [8.176, 6.34, 3.939]], "Ta": [[6.385, 0.159, 5.248], [6.613, 2.001, 7.898], [0.706, 7.818, 4.171], [2.011, 2.233, 3.984], [2.847, 2.44, 8.742], [9.557, 9.343, 9.035], [1.821, 7.007, 10.075]]}}, "run_times": ["a learned potential's quench at 7 K/ps in LAMMPS, 4 melts to a run, 4 runs (400 to 403 atoms): 3,583 to 3,800 s each on 4 vCPUs (AMD EPYC, Intel Xeon).", "a learned potential's quench of 6 small cells in LAMMPS (78 atoms): 289 s on 4 vCPUs (AMD EPYC).", "r²SCAN relaxation, 6 runs (78 to 81 atoms): 31 to 60 s each on 16 vCPUs (AMD EPYC, Intel Xeon).", "r²SCAN single point, 6 runs (78 to 81 atoms): 6 to 8 s each on 16 vCPUs (AMD EPYC).", "HSE06 single point, 6 runs (78 to 81 atoms): 12 to 31 s each on 16 vCPUs (AMD EPYC, Intel Xeon)."]}